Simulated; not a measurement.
{"series": "Local modes of Sn_Ge–F_i(+1) across hosts", "what_changes": "the host", "about": "These values are gathered from the members' own records, and the series may have further members that aren't given here. A pair of members is compared in the methods that have both. The methods disagree on it if two put it in opposite orders, each by more than any stated margin, and it's otherwise too close to tell if one is within that margin. Signs are counted likewise. A percentage is null where the mean size is within the margin. Agreement between methods doesn't show that they're right.", "quantities": [{"quantity": "the harmonic wavenumber of the highest local vibrational mode of the defect's light atoms and their neighbours, in cm⁻¹", "methods_and_checks": ["Plane-wave PAW DFT in VASP, by finite displacements, in cells of 64 to 224 sites. Each method relaxes the defect itself, on one fixed lattice. A mode counts as local only outside the host's phonon bands, so a defect with none may still vibrate faster than one whose mode lies in a gap between them. Another method's value is for the mode that is highest in r²SCAN, though it may not be that method's own highest. It's r²SCAN's value times their ratio, which may be from a smaller cell or fewer k-points. A small v is a vacancy. For modes of heavier atoms, r²SCAN passed a check against 45 measured lines in semiconductors, with none in an oxide. It found no mode for one. Its harmonic values of the rest were 2.0% off on average and 9% at worst, and its changes between defects in one host were 8% off, with the right sign in 269 of the 270 that were over 3%. HSE06 was about 2% off, and PBEsol and RPBE 3 to 4% too low."], "members": [{"member": "SiGe, ordered as zinc blende (the real alloy is random)", "note": "In r²SCAN it lies 67% above the host's phonon bands. The light atom with the largest share is F (67%), which is nearest to Si at 1.68 Å and Sn at 2.14 Å.", "r²SCAN": 695.0, "HSE06": 704.0, "PBEsol": 649.0, "RPBE": 646.0}, {"member": "germanium", "note": "In r²SCAN it lies 75% above the host's phonon bands. The light atom with the largest share is F (92%), which is nearest to Ge at 1.89 Å and Sn at 2.09 Å.", "r²SCAN": 518.0, "HSE06": 534.0, "PBEsol": 474.0, "RPBE": 466.0}], "agreement": {"margin": 10.0, "all methods": {"on_each_member's_sign": {"agree": 2, "disagree": 0}, "on_each_pair's_order": {"agree": 1, "disagree": 0}}, "HSE06 against r²SCAN": {"on_each_member's_sign": {"agree": 2, "disagree": 0}, "on_each_pair's_order": {"agree": 1, "disagree": 0}, "mean_difference": 12.5, "mean_absolute_difference_as_percent_of_the_mean_size": 2.1, "mean_absolute_difference_in_changes_between_members_as_percent_of_their_mean_size": 4.0}, "PBEsol against r²SCAN": {"on_each_member's_sign": {"agree": 2, "disagree": 0}, "on_each_pair's_order": {"agree": 1, "disagree": 0}, "mean_difference": -45.0, "mean_absolute_difference_as_percent_of_the_mean_size": 7.4, "mean_absolute_difference_in_changes_between_members_as_percent_of_their_mean_size": 1.1}, "RPBE against r²SCAN": {"on_each_member's_sign": {"agree": 2, "disagree": 0}, "on_each_pair's_order": {"agree": 1, "disagree": 0}, "mean_difference": -50.5, "mean_absolute_difference_as_percent_of_the_mean_size": 8.3, "mean_absolute_difference_in_changes_between_members_as_percent_of_their_mean_size": 1.7}}}]}